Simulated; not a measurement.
{"series": "Single impacts of Ar at 50 eV on α-cristobalite SiO₂(101), along the normal, aimed at a point 0.1 Å from the highest atom of the first element in the host's formula", "what_changes": "the surface's ending or coverage, and with it the atoms at the aim", "about": "These values are gathered from the members' own records, and the series may have further members that aren't given here. A pair of members is compared in the methods that have both. The methods disagree on it if two put it in opposite orders, each by more than any stated margin, and it's otherwise too close to tell if one is within that margin. Signs are counted likewise. A percentage is null where the mean size is within the margin. Agreement between methods doesn't show that they're right.", "quantities": [{"quantity": "the share of its energy that the projectile takes away, in %", "methods_and_checks": ["Each value is from one trajectory of a neutral atom into a slab at rest, by Born–Oppenheimer dynamics in VASP in the functional that is named. It hasn't been checked against measurements. The periodic cells are small, which can change what leaves and the damage. Such cells were tested against much larger ones with Ar, on a learned potential. Where either cell lost an atom off its top, both lost as many in about 70%. The counts of broken bonds differed by 28% of their mean. Bonds are judged by distance."], "members": [{"member": "α-cristobalite SiO₂(101) with 2.4 OSiMe₃ and 2.4 OH per nm²", "note": "In r²SCAN: The Ar is reflected, and keeps 1.73 eV (3.5% of its energy). Knocked off the top: CH₃ and CH₃. Once relaxed, atoms of the slab that have moved by over 1 Å: 2 Si, 6 C, 1 O and 23 H (the deepest began 2.0 Å beneath the host's top), of which 7 took a like atom's place (7 with no change of bonds, as when a group turns). The furthest move is 4.07 Å. Bonds between its remaining atoms that are broken: 1 Si–O, 1 O–H and 1 Si–C. New ones: 1 Si–C, 1 Si–O and 1 O–H (0.99 to 1.84 Å). Its own record lists a doubt.", "r²SCAN": 3.5}, {"member": "α-cristobalite SiO₂(101) with 4.9 F per nm²", "note": "In r²SCAN: The Ar is reflected, and keeps 3.87 eV (7.7% of its energy). Nothing else leaves within 227 fs. Once relaxed, atoms of the slab that have moved by over 1 Å: 1 Si, 1 O and 1 F (the deepest began 2.5 Å beneath the host's top). The furthest move is 7.53 Å. Bonds between its remaining atoms that are broken: 1 Si–F. New ones: 1 Si–O and 1 Si–F (1.67 to 1.86 Å).", "r²SCAN": 7.7}, {"member": "α-cristobalite SiO₂(101) with 4.9 Si–H per nm²", "note": "In r²SCAN: The Ar is reflected, and keeps 1.00 eV (2.0% of its energy). Nothing else leaves within 374 fs. Once relaxed, atoms of the slab that have moved by over 1 Å: 5 Si, 13 O and 3 H (the deepest began 5.5 Å beneath the host's top), of which 5 took a like atom's place. The furthest move is 5.99 Å. Bonds between its remaining atoms that are broken: 6 Si–O and 1 Si–H. New ones: 6 Si–O and 1 Si–H (1.47 to 1.76 Å). Its own record lists a doubt.", "r²SCAN": 2.0}, {"member": "α-cristobalite SiO₂(101) with 4.9 single silanols per nm²", "note": "In r²SCAN: The Ar is reflected, and keeps 4.30 eV (8.6% of its energy). Nothing else leaves within 304 fs. Once relaxed, atoms of the slab that have moved by over 1 Å: 2 Si, 8 O and 7 H (the deepest began 2.9 Å beneath the host's top). The furthest move is 6.27 Å. Bonds between its remaining atoms that are broken: 3 Si–O. New ones: 4 Si–O (1.61 to 1.82 Å). Its own record lists a doubt.", "r²SCAN": 8.6}, {"member": "α-cristobalite SiO₂(101) with 4.9 single silanols per nm², after adding 2.5 HCl per nm²", "note": "In r²SCAN: The Ar is reflected, and keeps 2.32 eV (4.6% of its energy). Nothing else leaves within 327 fs. The impact reaches the slab's back, so the slab wasn't relaxed. Its own record lists a doubt.", "r²SCAN": 4.6}, {"member": "α-cristobalite SiO₂(101) with 4.9 single silanols per nm², after adding 2.5 HF per nm²", "note": "In r²SCAN: The Ar is reflected, and keeps 3.00 eV (6.0% of its energy). Knocked clear, but too slow to get away: H₂O (loose before the impact). Once relaxed, atoms of the slab that have moved by over 1 Å: 1 Si, 1 F and 6 H (the deepest began 1.1 Å beneath the host's top), of which 3 took a like atom's place (3 with no change of bonds, as when a group turns). The furthest move is 5.85 Å. Bonds between its remaining atoms that are broken: 1 Si–F. New ones: 1 Si–O and 1 Si–F (1.69 to 1.90 Å). Its own record lists a doubt.", "r²SCAN": 6.0}, {"member": "α-cristobalite SiO₂(101) with 4.9 single silanols per nm², after adding 4.9 HCl per nm²", "note": "In r²SCAN: The Ar hasn't left by the end, when it's 4.3 Å above the host's top, with 1.9 eV of kinetic energy. Once relaxed it lies 7.5 Å above the host's top, 5.59 Å from the nearest Cl. Knocked off the top: HCl (loose before the impact) and HCl (loose before the impact). Once relaxed, atoms of the slab that have moved by over 1 Å: 3 Si, 4 Cl, 13 O and 13 H (the deepest began 4.0 Å beneath the host's top), of which 3 took a like atom's place (1 with no change of bonds, as when a group turns). The furthest move is 3.12 Å. Bonds between its remaining atoms that are broken: 3 Si–O, 2 O–H and 1 Cl–H. New ones: 3 Si–O, 3 Cl–H and 1 O–H (1.02 to 1.68 Å). Its own record lists a doubt."}]}, {"quantity": "the projectile's greatest depth beneath the top layer of Si atoms, in Å", "methods_and_checks": ["Each value is from one trajectory of a neutral atom into a slab at rest, by Born–Oppenheimer dynamics in VASP in the functional that is named. It hasn't been checked against measurements. That layer's height is the one above which the slab at rest has about one such atom per 30 Å²."], "members": [{"member": "α-cristobalite SiO₂(101) with 2.4 OSiMe₃ and 2.4 OH per nm²", "note": "Its highest Si, which is bonded to 3 C and 1 O, lies 3.0 Å above that layer, and its highest atom of any kind 5.3 Å. Its own record lists a doubt.", "r²SCAN": -4.08}, {"member": "α-cristobalite SiO₂(101) with 4.9 F per nm²", "note": "Its highest Si, which is bonded to 3 O and 1 F, lies 0.5 Å above that layer, and its highest atom of any kind 1.9 Å.", "r²SCAN": -1.47}, {"member": "α-cristobalite SiO₂(101) with 4.9 Si–H per nm²", "note": "Its highest Si, which is bonded to 3 O and 1 H, lies 0.5 Å above that layer, and its highest atom of any kind 1.8 Å. Its own record lists a doubt.", "r²SCAN": -1.3}, {"member": "α-cristobalite SiO₂(101) with 4.9 single silanols per nm²", "note": "Its highest Si, which is bonded to 4 O, lies 0.3 Å above that layer, and its highest atom of any kind 1.9 Å. Its own record lists a doubt.", "r²SCAN": -1.31}, {"member": "α-cristobalite SiO₂(101) with 4.9 single silanols per nm², after adding 2.5 HCl per nm²", "note": "Its highest Si, which is bonded to 4 O, lies 0.5 Å above that layer, and its highest atom of any kind 5.1 Å. Its own record lists a doubt.", "r²SCAN": -1.37}, {"member": "α-cristobalite SiO₂(101) with 4.9 single silanols per nm², after adding 2.5 HF per nm²", "note": "Its highest Si, which is bonded to 3 O and 1 F, lies 0.4 Å above that layer, and its highest atom of any kind 2.9 Å. Its own record lists a doubt.", "r²SCAN": -1.44}, {"member": "α-cristobalite SiO₂(101) with 4.9 single silanols per nm², after adding 4.9 HCl per nm²", "note": "Its highest Si, which is bonded to 4 O, lies 0.5 Å above that layer, and its highest atom of any kind 4.3 Å. Its own record lists a doubt.", "r²SCAN": -1.92}]}, {"quantity": "the greatest kinetic energy of any of the slab's atoms, in eV", "methods_and_checks": ["Each value is from one trajectory of a neutral atom into a slab at rest, by Born–Oppenheimer dynamics in VASP in the functional that is named. It hasn't been checked against measurements."], "members": [{"member": "α-cristobalite SiO₂(101) with 2.4 OSiMe₃ and 2.4 OH per nm²", "note": "Its own record lists a doubt.", "r²SCAN": 12.61}, {"member": "α-cristobalite SiO₂(101) with 4.9 F per nm²", "r²SCAN": 23.04}, {"member": "α-cristobalite SiO₂(101) with 4.9 Si–H per nm²", "note": "Its own record lists a doubt.", "r²SCAN": 24.26}, {"member": "α-cristobalite SiO₂(101) with 4.9 single silanols per nm²", "note": "Its own record lists a doubt.", "r²SCAN": 17.11}, {"member": "α-cristobalite SiO₂(101) with 4.9 single silanols per nm², after adding 2.5 HCl per nm²", "note": "Its own record lists a doubt.", "r²SCAN": 17.99}, {"member": "α-cristobalite SiO₂(101) with 4.9 single silanols per nm², after adding 2.5 HF per nm²", "note": "Its own record lists a doubt.", "r²SCAN": 23.74}, {"member": "α-cristobalite SiO₂(101) with 4.9 single silanols per nm², after adding 4.9 HCl per nm²", "note": "Its own record lists a doubt.", "r²SCAN": 10.36}]}, {"quantity": "the potential energy at the step with the greatest force on the projectile, in eV", "methods_and_checks": ["Single points in VASP on structures from one r²SCAN trajectory for each member, counted from the slab at rest and the projectile far away. All the methods share those structures, and what an impact leaves is partly chance, so their agreement doesn't make a jump between members a trend. No such energy has been checked against a measurement."], "members": [{"member": "α-cristobalite SiO₂(101) with 2.4 OSiMe₃ and 2.4 OH per nm²", "note": "Its own record lists a doubt.", "r²SCAN": 23.31, "r²SCAN+rVV10": 23.16, "PBEsol": 22.48, "RPBE": 23.95}, {"member": "α-cristobalite SiO₂(101) with 4.9 F per nm²", "r²SCAN": 14.28, "r²SCAN+rVV10": 14.18, "PBEsol": 13.65, "RPBE": 14.57}, {"member": "α-cristobalite SiO₂(101) with 4.9 Si–H per nm²", "note": "Its own record lists a doubt.", "r²SCAN": 24.23, "r²SCAN+rVV10": 24.07, "PBEsol": 23.45, "RPBE": 24.96}, {"member": "α-cristobalite SiO₂(101) with 4.9 single silanols per nm²", "note": "Its own record lists a doubt.", "r²SCAN": 16.5, "r²SCAN+rVV10": 16.31, "PBEsol": 15.71, "RPBE": 17.19}, {"member": "α-cristobalite SiO₂(101) with 4.9 single silanols per nm², after adding 2.5 HCl per nm²", "note": "Its own record lists a doubt.", "r²SCAN": 12.18, "r²SCAN+rVV10": 12.04, "PBEsol": 11.5, "RPBE": 12.47}, {"member": "α-cristobalite SiO₂(101) with 4.9 single silanols per nm², after adding 2.5 HF per nm²", "note": "Its own record lists a doubt.", "r²SCAN": 14.98, "r²SCAN+rVV10": 14.87, "PBEsol": 14.37, "RPBE": 15.31}, {"member": "α-cristobalite SiO₂(101) with 4.9 single silanols per nm², after adding 4.9 HCl per nm²", "note": "Its own record lists a doubt.", "r²SCAN": 12.7, "r²SCAN+rVV10": 12.55, "PBEsol": 12.16, "RPBE": 13.16}], "agreement": {"margin": 0.2, "all methods": {"on_each_member's_sign": {"agree": 7, "disagree": 0}, "on_each_pair's_order": {"agree": 21, "disagree": 0}}, "r²SCAN+rVV10 against r²SCAN": {"on_each_member's_sign": {"agree": 7, "disagree": 0}, "on_each_pair's_order": {"agree": 21, "disagree": 0}, "mean_difference": -0.143, "mean_absolute_difference_as_percent_of_the_mean_size": 0.8, "mean_absolute_difference_in_changes_between_members_as_percent_of_their_mean_size": 0.6}, "PBEsol against r²SCAN": {"on_each_member's_sign": {"agree": 7, "disagree": 0}, "on_each_pair's_order": {"agree": 21, "disagree": 0}, "mean_difference": -0.694, "mean_absolute_difference_as_percent_of_the_mean_size": 4.1, "mean_absolute_difference_in_changes_between_members_as_percent_of_their_mean_size": 2.3}, "RPBE against r²SCAN": {"on_each_member's_sign": {"agree": 7, "disagree": 0}, "on_each_pair's_order": {"agree": 21, "disagree": 0}, "mean_difference": 0.49, "mean_absolute_difference_as_percent_of_the_mean_size": 2.9, "mean_absolute_difference_in_changes_between_members_as_percent_of_their_mean_size": 4.1}}}, {"quantity": "the lasting energy of the relaxed slab and of all that left it, in eV", "methods_and_checks": ["Single points in VASP on structures from one r²SCAN trajectory for each member, counted from the slab at rest and the projectile far away. All the methods share those structures, and what an impact leaves is partly chance, so their agreement doesn't make a jump between members a trend. No such energy has been checked against a measurement. The periodic cells are small, which can change what leaves and the damage. Such cells were tested against much larger ones with Ar, on a learned potential. Where either cell lost an atom off its top, both lost as many in about 70%. The counts of broken bonds differed by 28% of their mean. Bonds are judged by distance."], "members": [{"member": "α-cristobalite SiO₂(101) with 2.4 OSiMe₃ and 2.4 OH per nm²", "note": "Its own record lists a doubt.", "r²SCAN": 6.0, "r²SCAN+rVV10": 6.25, "PBEsol": 6.34, "RPBE": 5.05}, {"member": "α-cristobalite SiO₂(101) with 4.9 F per nm²", "r²SCAN": 4.36, "r²SCAN+rVV10": 4.31, "PBEsol": 3.82, "RPBE": 4.1}, {"member": "α-cristobalite SiO₂(101) with 4.9 Si–H per nm²", "note": "Its own record lists a doubt.", "r²SCAN": 13.8, "r²SCAN+rVV10": 13.86, "PBEsol": 13.07, "RPBE": 12.99}, {"member": "α-cristobalite SiO₂(101) with 4.9 single silanols per nm²", "note": "Its own record lists a doubt.", "r²SCAN": 6.98, "r²SCAN+rVV10": 6.84, "PBEsol": 6.56, "RPBE": 7.53}, {"member": "α-cristobalite SiO₂(101) with 4.9 single silanols per nm², after adding 2.5 HCl per nm²", "note": "The impact reaches the slab's back, so the slab wasn't relaxed. Its own record lists a doubt."}, {"member": "α-cristobalite SiO₂(101) with 4.9 single silanols per nm², after adding 2.5 HF per nm²", "note": "It's left out, since something that couldn't get away along the normal was taken out. Its own record lists a doubt."}, {"member": "α-cristobalite SiO₂(101) with 4.9 single silanols per nm², after adding 4.9 HCl per nm²", "note": "Its own record lists a doubt.", "r²SCAN": 4.89, "r²SCAN+rVV10": 5.26, "PBEsol": 4.91, "RPBE": 3.71}], "agreement": {"margin": 0.3, "all methods": {"on_each_member's_sign": {"agree": 5, "disagree": 0}, "on_each_pair's_order": {"agree": 8, "disagree": 1, "too_close_to_tell": 1}}, "r²SCAN+rVV10 against r²SCAN": {"on_each_member's_sign": {"agree": 5, "disagree": 0}, "on_each_pair's_order": {"agree": 10, "disagree": 0}, "mean_difference": 0.098, "mean_absolute_difference_as_percent_of_the_mean_size": 2.4, "mean_absolute_difference_in_changes_between_members_as_percent_of_their_mean_size": 6.3}, "PBEsol against r²SCAN": {"on_each_member's_sign": {"agree": 5, "disagree": 0}, "on_each_pair's_order": {"agree": 9, "disagree": 0, "too_close_to_tell": 1}, "mean_difference": -0.266, "mean_absolute_difference_as_percent_of_the_mean_size": 5.7, "mean_absolute_difference_in_changes_between_members_as_percent_of_their_mean_size": 12.9}, "RPBE against r²SCAN": {"on_each_member's_sign": {"agree": 5, "disagree": 0}, "on_each_pair's_order": {"agree": 9, "disagree": 1}, "mean_difference": -0.53, "mean_absolute_difference_as_percent_of_the_mean_size": 10.4, "mean_absolute_difference_in_changes_between_members_as_percent_of_their_mean_size": 19.8}}}]}